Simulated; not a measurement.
{"material": "Fm-3m PbTe(100) on Fm-3m MgO(100)", "family": "junctions of semiconductors and insulators", "design": {"substrate": "MgO", "film": "PbTe", "fit": 1}, "method": "One abrupt interface between two stoichiometric slabs in vacuum, at 0 K, with the film strained to the substrate. Indices are on the axes of each space group's standard setting. Each crystal was relaxed beforehand in r²SCAN+rVV10 in VASP. The learned potential PET-MAD ranked its faces and endings, and with D3 chose the arrangement, and but for magnetic metals and some other magnets set the film's thinning and inner displacements and each slab's far face, which DFT holds as they are. r²SCAN+rVV10 in our DFT code (PAW, 480 eV, dipole correction) relaxed up to 6 Å on each side of the interface, and the same atoms of each slab alone, for up to three pairs of endings. The values are those of the pair with the highest work of separation less the cost of its two cuts, which is the potential's less what the bare slabs gain in DFT. Band edges are those of the unstrained bulk crystals in HSE06, plus any spin–orbit shift, lined up by the atoms' potentials in each slab's middle, and followed to the interface along any field there. The spin–orbit shifts of PbTe are HSE06's own, on that build. They're how far the whole zone's edges move, against the mean potential, when the coupling is turned on.", "check_against_measurements": {"summary": "The valence offsets were compared with published measurements on 103 pairs, whatever face was measured, and the conduction offsets on 40, many of them derived from measured gaps. They were 0.91 and 0.93 eV off (root mean square). Half of the valence offsets were within 0.38 eV, but 19 missed by over 1 eV, and the worst by 3.9 eV. Sorted afterwards, those with a face that is said to be made neutral by a partly filled plane, or with a warning of a field, did no better than predicting no change, and those with a gap of over 6 eV were about 1.2 eV off. The work and the dipole are unchecked. About a fifth of the library was added after this comparison: most of its magnets, ordered alloys and semimetals, every crystal of over 24 atoms, and those with Pr, Nd or a noble gas.", "properties": {"valence offset": {"bar": "missed, with a mean error in a change of 0.92 eV, against a bar of 0.35 and 1.76 for predicting no change", "least_change_taken_as_resolved": "0.95 eV"}, "conduction offset": {"bar": "missed, with a mean error in a change of 0.70 eV, against a bar of 0.35 and 1.42 for predicting no change", "least_change_taken_as_resolved": "0.95 eV"}}}, "known_limit": "Our DFT code often warns that a k-mesh, which is shifted off Γ, lacks the crystal's symmetry. For 107 bulk crystals with that warning, the HSE06 gaps were within 0.1 eV of VASP's. Its effect on the slabs is untested.", "warnings": ["Nothing tests how far the two crystals would react in time, or whether this interface could be grown. Other faces, endings or oxygen contents can give very different values."], "caution": "Some of these results are doubtful; see the notes after them.", "substrate": {"formula": "MgO", "space_group": "Fm-3m", "lattice_lengths_A": [4.185, 4.185, 4.185], "face": "(100)", "cells_in_the_ending": 1, "outer_planes_before_relaxing": "MgO, MgO at 2.1 Å", "on_the_relaxed_bare_face": "each element's outermost atom lies at a depth of 0.0 Å for O and 0.0 Å for Mg", "hse06_gap_eV": 6.69, "r2scan_rvv10_gap_without_spin_orbit_coupling_eV": 5.78, "spin_orbit_coupling_included": false, "bare_ionisation_energy_eV": 6.3, "bare_electron_affinity_eV": -0.4}, "film": {"formula": "PbTe", "space_group": "Fm-3m", "lattice_lengths_A": [6.508, 6.508, 6.508], "face": "(100)", "cells_in_the_ending": 1, "outer_planes_before_relaxing": "PbTe, PbTe at 3.3 Å", "on_the_relaxed_bare_face": "each element's outermost atom lies at a depth of 0.0 Å for Te and 0.1 Å for Pb", "note": "The lattice lengths are the unstrained crystal's, and the bare levels the strained film's.", "hse06_gap_eV": 0.2, "r2scan_rvv10_gap_without_spin_orbit_coupling_eV": 1.03, "spin_orbit_coupling_included": true, "bare_ionisation_energy_eV": 4.75, "bare_electron_affinity_eV": 4.55}, "fit": "2 cells of PbTe(100) on 5 of MgO(100), with [010] along [01-3], in 43.8 Å² and 118 atoms; the film is strained by +1.7% and +1.7% in the plane and +0.0% along its normal", "values": {"valence_offset_eV": 1.99, "conduction_offset_eV": -4.5, "work_of_separation_J_per_m2": 0.41, "shortest_distance_across_A": 3.22, "interface_dipole_eV": 0.45, "alignment": "straddling (type I), with the lower conduction edge in PbTe and the higher valence edge in PbTe"}, "standard_errors": {}, "definitions": {"valence_offset_eV": "The film's valence edge less the substrate's.", "conduction_offset_eV": "The film's conduction edge less the substrate's.", "work_of_separation_J_per_m2": "The energy to part the interface into two relaxed slabs, with the film still strained.", "shortest_distance_across_A": "The shortest distance between an atom of the substrate and one of the film.", "interface_dipole_eV": "How far joining raises the film's levels against the substrate's, from where a common vacuum level puts them."}, "search": ["the learned potential PET-MAD, with D3's dispersion, relaxed 32 placings, and has a work of separation of 0.49 J/m² for this one", "MgO ends, before relaxing and in one cell of its face, in MgO, MgO at 2.1 Å", "PbTe ends, before relaxing and in one cell of its face, in PbTe, PbTe at 3.3 Å"], "other_endings": [], "bonding": "shortest distance across 3.22 Å (Pb–O, the film's atom first); contacts within 1.17 times their covalent radii and 0.7 Å of both atoms' shortest: none", "structure": {"cell_A": [[2.959, 5.918, 0.0], [-5.918, 2.959, 0.0], [0.0, 0.0, 53.76]], "symbols": "Mg O Mg O Mg O Mg O Mg O Mg O Mg O Mg O Mg O Mg O Mg O Mg O Mg O Mg O Mg O Mg O Mg O Mg O Mg O Mg O Mg O Mg O Mg O Mg O Mg O Mg O Mg O Mg O Mg O Mg O Mg O Mg O Mg O Mg O Mg O Mg O Mg O Mg O Mg O Mg O Mg O Mg O Mg O Mg O Mg O Pb Te Pb Te Pb Te Pb Te Pb Te Pb Te Pb Te Pb Te Pb Te Pb Te Pb Te Pb Te Pb Te Pb Te", "substrate_atoms": 90, "positions_from_the_learned_potential_A": [[-2.96, 2.96, 7.17], [-1.48, 4.44, 7.15], [-1.48, 4.44, 9.26], [-2.96, 2.96, 9.27], [-0.0, 5.92, 11.35], [-1.48, 4.44, 11.37], [-1.48, 4.44, 13.45], [-2.96, 5.92, 13.45], [-2.96, 2.96, 15.54], [-1.48, 4.44, 15.54], [-1.48, 4.44, 17.63], [-0.0, 2.96, 17.63], [-2.96, 2.96, 19.74], [-1.48, 4.44, 19.71], [-1.48, 4.43, 21.82], [-2.96, 2.96, 21.8], [-2.96, 2.96, 23.91], [-1.5, 4.45, 23.88], [-2.96, 5.92, 7.17], [-1.48, 7.4, 7.15], [-1.48, 7.4, 9.26], [-2.96, 5.92, 9.27], [-2.96, 2.96, 11.35], [-1.48, 7.4, 11.37], [-1.48, 7.4, 13.45], [-2.96, 8.88, 13.45], [-2.96, 5.92, 15.54], [-1.48, 7.4, 15.54], [-1.48, 7.4, 17.63], [-0.0, 5.92, 17.63], [-2.96, 5.92, 19.74], [-1.48, 7.4, 19.71], [-1.48, 7.4, 21.82], [-2.96, 5.92, 21.8], [-2.95, 5.93, 23.89], [-1.46, 7.39, 23.87], [2.96, 5.92, 7.17], [-4.44, 4.44, 7.15], [-4.44, 4.44, 9.26], [2.96, 5.92, 9.27], [-2.96, 5.92, 11.35], [-4.44, 4.44, 11.37], [-4.44, 4.44, 13.45], [0.0, 2.96, 13.45], [0.0, 0.0, 15.54], [-4.44, 4.44, 15.54], [-4.44, 4.44, 17.63], [-2.96, 2.96, 17.63], [0.0, 0.0, 19.74], [-4.44, 4.44, 19.71], [-4.45, 4.44, 21.85], [-5.92, 2.96, 21.82], [-2.95, 8.86, 23.99], [-4.43, 4.45, 23.96], [-0.0, 2.96, 7.17], [1.48, 4.44, 7.15], [1.48, 4.44, 9.26], [-0.0, 2.96, 9.27], [2.96, 5.92, 11.35], [1.48, 4.44, 11.37], [1.48, 4.44, 13.45], [0.0, 5.92, 13.45], [0.0, 2.96, 15.54], [1.48, 4.44, 15.54], [1.48, 4.44, 17.63], [-2.96, 5.92, 17.63], [0.0, 2.96, 19.74], [1.48, 4.44, 19.71], [1.48, 4.44, 21.84], [-0.0, 2.96, 21.82], [-0.01, 2.97, 23.99], [1.48, 4.44, 23.91], [-0.0, 5.92, 7.17], [-1.48, 1.48, 7.15], [-1.48, 1.48, 9.26], [-0.0, 5.92, 9.27], [-0.0, 2.96, 11.35], [-1.48, 1.48, 11.37], [-1.48, 1.48, 13.45], [-2.96, 2.96, 13.45], [0.0, 5.92, 15.54], [-1.48, 1.48, 15.54], [-1.48, 1.48, 17.63], [2.96, 5.92, 17.63], [0.0, 5.92, 19.74], [-1.48, 1.48, 19.72], [-1.47, 1.48, 21.84], [0.01, 5.92, 21.79], [-0.01, 5.91, 23.88], [-1.49, 1.47, 23.95], [-3.76, 5.1, 46.46], [-0.8, 3.62, 46.61], [-0.8, 3.62, 43.5], [-3.76, 5.09, 43.41], [-3.76, 5.1, 40.1], [-0.8, 3.62, 40.1], [-0.8, 3.62, 36.85], [-3.76, 5.1, 36.85], [-3.76, 5.1, 33.59], [-0.8, 3.62, 33.59], [-0.75, 3.61, 30.29], [-3.69, 5.11, 30.25], [-3.86, 5.02, 27.2], [-0.69, 3.55, 27.12], [0.68, 6.58, 46.46], [-2.28, 8.05, 46.61], [-2.28, 8.05, 43.5], [0.67, 6.57, 43.41], [0.68, 6.58, 40.1], [-2.28, 8.06, 40.1], [-2.28, 8.06, 36.85], [0.68, 6.58, 36.85], [0.68, 6.58, 33.59], [-2.28, 8.06, 33.59], [-2.31, 8.09, 30.29], [0.64, 6.6, 30.24], [0.83, 6.68, 27.21], [-2.34, 8.16, 27.12]], "relaxed_positions_A": [[-2.96, 2.96, 7.17], [-1.48, 4.44, 7.15], [-1.48, 4.44, 9.26], [-2.96, 2.96, 9.27], [-0.0, 5.92, 11.35], [-1.48, 4.44, 11.37], [-1.48, 4.44, 13.45], [-2.96, 5.92, 13.45], [-2.96, 2.96, 15.54], [-1.48, 4.44, 15.54], [-1.48, 4.44, 17.63], [0.0, 2.96, 17.63], [-2.96, 2.96, 19.73], [-1.48, 4.44, 19.73], [-1.48, 4.43, 21.83], [-2.96, 2.96, 21.84], [-2.96, 2.96, 23.92], [-1.5, 4.45, 23.91], [-2.96, 5.92, 7.17], [-1.48, 7.4, 7.15], [-1.48, 7.4, 9.26], [-2.96, 5.92, 9.27], [-2.96, 2.96, 11.35], [-1.48, 7.4, 11.37], [-1.48, 7.4, 13.45], [-2.96, 8.88, 13.45], [-2.96, 5.92, 15.54], [-1.48, 7.4, 15.54], [-1.48, 7.4, 17.63], [0.0, 5.92, 17.63], [-2.96, 5.92, 19.73], [-1.48, 7.4, 19.73], [-1.48, 7.4, 21.83], [-2.97, 5.92, 21.82], [-2.94, 5.93, 23.9], [-1.46, 7.39, 23.91], [2.96, 5.92, 7.17], [-4.44, 4.44, 7.15], [-4.44, 4.44, 9.26], [2.96, 5.92, 9.27], [-2.96, 5.92, 11.35], [-4.44, 4.44, 11.37], [-4.44, 4.44, 13.45], [0.0, 2.96, 13.45], [0.0, 0.0, 15.54], [-4.44, 4.44, 15.54], [-4.44, 4.44, 17.63], [-2.96, 2.96, 17.63], [-0.0, 0.0, 19.74], [-4.44, 4.44, 19.74], [-4.44, 4.44, 21.84], [-5.92, 2.97, 21.85], [-2.95, 8.86, 23.98], [-4.43, 4.45, 24.03], [-0.0, 2.96, 7.17], [1.48, 4.44, 7.15], [1.48, 4.44, 9.26], [-0.0, 2.96, 9.27], [2.96, 5.92, 11.35], [1.48, 4.44, 11.37], [1.48, 4.44, 13.45], [0.0, 5.92, 13.45], [0.0, 2.96, 15.54], [1.48, 4.44, 15.54], [1.48, 4.44, 17.63], [-2.96, 5.92, 17.63], [0.0, 2.96, 19.74], [1.48, 4.44, 19.74], [1.48, 4.44, 21.84], [-0.0, 2.95, 21.85], [-0.01, 2.98, 23.98], [1.48, 4.44, 23.95], [-0.0, 5.92, 7.17], [-1.48, 1.48, 7.15], [-1.48, 1.48, 9.26], [-0.0, 5.92, 9.27], [-0.0, 2.96, 11.35], [-1.48, 1.48, 11.37], [-1.48, 1.48, 13.45], [-2.96, 2.96, 13.45], [0.0, 5.92, 15.54], [-1.48, 1.48, 15.54], [-1.48, 1.48, 17.63], [2.96, 5.92, 17.63], [0.0, 5.92, 19.73], [-1.48, 1.48, 19.74], [-1.47, 1.48, 21.84], [0.01, 5.92, 21.82], [-0.01, 5.9, 23.89], [-1.49, 1.46, 24.01], [-3.75, 5.12, 46.46], [-0.79, 3.63, 46.6], [-0.78, 3.63, 43.5], [-3.75, 5.11, 43.4], [-3.75, 5.11, 40.1], [-0.79, 3.63, 40.1], [-0.79, 3.63, 36.84], [-3.75, 5.11, 36.84], [-3.75, 5.11, 33.59], [-0.79, 3.63, 33.59], [-0.75, 3.63, 30.28], [-3.73, 5.11, 30.28], [-3.92, 4.99, 27.16], [-0.75, 3.6, 27.16], [0.69, 6.59, 46.46], [-2.27, 8.07, 46.6], [-2.26, 8.07, 43.5], [0.69, 6.59, 43.4], [0.69, 6.59, 40.1], [-2.27, 8.07, 40.1], [-2.27, 8.07, 36.84], [0.69, 6.59, 36.84], [0.69, 6.59, 33.59], [-2.27, 8.07, 33.59], [-2.3, 8.08, 30.28], [0.68, 6.6, 30.28], [0.88, 6.71, 27.18], [-2.3, 8.11, 27.16]], "largest_force_eV_per_A": 0.019}, "notes_on_the_results": {"warnings": ["Spin–orbit coupling may close or invert PbTe's gap, so its edges may be out by a few tenths of an eV.", "The comparison with measurements had no search of the whole zone, and took every spin–orbit shift from r²SCAN, so it doesn't test how the edges of PbTe are found here."]}, "run_times": ["structure search with the learned potential PET-MAD and D3 (118 atoms): 160 s on 16 vCPUs (Intel Xeon).", "r²SCAN+rVV10 potentials and edges of a bulk crystal in our DFT code, 2 runs (2 atoms): 6 to 8 s each on 16 vCPUs (Intel Xeon).", "HSE06 band edges of a bulk crystal in our DFT code, 2 runs (2 atoms): 4 to 7 s each on 16 vCPUs (AMD EPYC).", "r²SCAN+rVV10 relaxation of a slab in our DFT code, 3 runs (28 to 118 atoms): 30 to 598 s each on 16 vCPUs (AMD EPYC).", "r²SCAN+rVV10 single point of a slab in our DFT code, 3 runs (28 to 118 atoms): 27 to 188 s each on 16 vCPUs (AMD EPYC).", "HSE06 band edges of MgO, at listed points and over the zone, in our DFT code (2 atoms): 10 s on 16 vCPUs (Intel Xeon).", "HSE06 band edges of PbTe, at listed points and over the zone, in our DFT code (2 atoms): 8 s on 16 vCPUs (AMD EPYC).", "HSE06 band edges of PbTe over the zone, without and with spin–orbit coupling, each started from r²SCAN, in our DFT code (2 atoms): 23 s on 16 vCPUs (Intel Xeon)."]}